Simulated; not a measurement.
{"material": "F-43m AlAs(110) on P2₁3 FeSi(110)", "family": "junctions of semiconductors and insulators", "design": {"substrate": "FeSi", "film": "AlAs", "fit": 1}, "method": "One abrupt interface between two stoichiometric slabs in vacuum, at 0 K, with the film strained to the substrate. Indices are on the axes of each space group's standard setting. Each crystal was relaxed beforehand in r²SCAN+rVV10 in VASP. The learned potential PET-MAD ranked its faces and endings, and with D3 chose the arrangement, and but for magnetic metals and some other magnets set the film's thinning and inner displacements and each slab's far face, which DFT holds as they are. r²SCAN+rVV10 in our DFT code (PAW, 480 eV, dipole correction) relaxed up to 6 Å on each side of the interface, and the same atoms of each slab alone, for up to three pairs of endings. The values are those of the pair with the highest work of separation less the cost of its two cuts, which is the potential's less what the bare slabs gain in DFT. Band edges are those of the unstrained bulk crystals in HSE06, plus any spin–orbit shift from r²SCAN in VASP, lined up by the atoms' potentials in each slab's middle, and followed to the interface along any field there.", "check_against_measurements": {"summary": "The valence offsets were compared with published measurements on 103 pairs, whatever face was measured, and the conduction offsets on 40, many of them derived from measured gaps. They were 0.91 and 0.93 eV off (root mean square). Half of the valence offsets were within 0.38 eV, but 19 missed by over 1 eV, and the worst by 3.9 eV. Sorted afterwards, those with a face that is said to be made neutral by a partly filled plane, or with a warning of a field, did no better than predicting no change, and those with a gap of over 6 eV were about 1.2 eV off. The work and the dipole are unchecked. About a fifth of the library was added after this comparison: most of its magnets, ordered alloys and semimetals, every crystal of over 24 atoms, and those with Pr, Nd or a noble gas.", "properties": {"valence offset": {"bar": "missed, with a mean error in a change of 0.92 eV, against a bar of 0.35 and 1.76 for predicting no change", "least_change_taken_as_resolved": "0.95 eV"}, "conduction offset": {"bar": "missed, with a mean error in a change of 0.70 eV, against a bar of 0.35 and 1.42 for predicting no change", "least_change_taken_as_resolved": "0.95 eV"}}}, "known_limit": "Our DFT code often warns that a k-mesh, which is shifted off Γ, lacks the crystal's symmetry. For 107 bulk crystals with that warning, the HSE06 gaps were within 0.1 eV of VASP's. Its effect on the slabs is untested.", "warnings": ["FeSi is taken to have no magnetic order, and so has no spin here, whether or not r²SCAN would give it a moment.", "Nothing tests how far the two crystals would react in time, or whether this interface could be grown. Other faces, endings or oxygen contents can give very different values."], "caution": "Some of these results are doubtful; see the notes after them.", "substrate": {"formula": "FeSi", "space_group": "P2_13", "lattice_lengths_A": [4.399, 4.399, 4.399], "face": "(110)", "cells_in_the_ending": 1, "outer_planes_before_relaxing": "Si, FeSi at 0.6 Å, Fe₂ at 1.3 Å, FeSi at 2.1 Å", "on_the_relaxed_bare_face": "each element's outermost atom lies at a depth of 0.0 Å for Si and 0.6 Å for Fe", "hse06_gap_eV": 1.46, "r2scan_rvv10_gap_without_spin_orbit_coupling_eV": 0.33, "spin_orbit_coupling_included": false, "bare_ionisation_energy_eV": 5.95, "bare_electron_affinity_eV": 4.5}, "film": {"formula": "AlAs", "space_group": "F-43m", "lattice_lengths_A": [5.667, 5.667, 5.667], "face": "(110)", "cells_in_the_ending": 1, "outer_planes_before_relaxing": "AlAs, AlAs at 2.0 Å", "on_the_relaxed_bare_face": "each element's outermost atom lies at a depth of 0.0 Å for As and 0.7 Å for Al", "note": "The lattice lengths are the unstrained crystal's, and the bare levels the strained film's.", "hse06_gap_eV": 1.98, "r2scan_rvv10_gap_without_spin_orbit_coupling_eV": 1.76, "spin_orbit_coupling_included": true, "bare_ionisation_energy_eV": 5.53, "bare_electron_affinity_eV": 3.55}, "fit": "4 cells of AlAs(110) on 3 of FeSi(110), with [1-10] along [1-11], in 82.1 Å² and 264 atoms; the film is strained by −4.9% and −4.9% in the plane and +3.4% along its normal", "values": {"valence_offset_eV": -0.54, "conduction_offset_eV": -0.01, "work_of_separation_J_per_m2": 1.87, "shortest_distance_across_A": 2.3, "interface_dipole_eV": -0.96, "alignment": "between types I and II, as the two conduction edges are nearly level"}, "standard_errors": {}, "definitions": {"valence_offset_eV": "The film's valence edge less the substrate's.", "conduction_offset_eV": "The film's conduction edge less the substrate's.", "work_of_separation_J_per_m2": "The energy to part the interface into two relaxed slabs, with the film still strained.", "shortest_distance_across_A": "The shortest distance between an atom of the substrate and one of the film.", "interface_dipole_eV": "How far joining raises the film's levels against the substrate's, from where a common vacuum level puts them."}, "search": ["the learned potential PET-MAD, with D3's dispersion, relaxed 32 placings, and has a work of separation of 2.10 J/m² for this one", "FeSi ends, before relaxing and in one cell of its face, in Si, FeSi at 0.6 Å, Fe₂ at 1.3 Å, FeSi at 2.1 Å", "AlAs ends, before relaxing and in one cell of its face, in AlAs, AlAs at 2.0 Å"], "other_endings": [], "bonding": "shortest distance across 2.30 Å (Al–Fe, the film's atom first); contacts within 1.17 times their covalent radii and 0.7 Å of both atoms' shortest: Al–Fe 9.7 per nm² at 2.30–2.57 Å, As–Si 6.1 per nm² at 2.39–2.58 Å, As–Fe 8.5 per nm² at 2.44–2.62 Å, Al–Si 8.5 per nm² at 2.55–2.71 Å", "structure": {"cell_A": [[4.399, 6.221, 0.0], [-8.797, 6.221, 0.0], [0.0, 0.0, 56.0]], "symbols": "Si Fe Si Fe Fe Fe Si Si Si Fe Si Fe Fe Fe Si Si Si Fe Si Fe Fe Fe Si Si Si Fe Si Fe Fe Fe Si Si Si Fe Si Fe Fe Fe Si Si Si Fe Si Fe Fe Fe Si Si Si Fe Si Fe Fe Fe Si Si Si Fe Si Fe Fe Fe Si Si Si Fe Si Fe Fe Fe Si Si Si Fe Si Fe Fe Fe Si Si Si Fe Si Fe Fe Fe Si Si Si Fe Si Fe Fe Fe Si Si Si Fe Si Fe Fe Fe Si Si Si Fe Si Fe Fe Fe Si Si Si Fe Si Fe Fe Fe Si Si Si Fe Si Fe Fe Fe Si Si Si Fe Si Fe Fe Fe Si Si Si Fe Si Fe Fe Fe Si Si Si Fe Si Fe Fe Fe Si Si Si Fe Si Fe Fe Fe Si Si Si Fe Si Fe Fe Fe Si Si Si Fe Si Fe Fe Fe Si Si Si Fe Si Fe Fe Fe Si Si Si Fe Si Fe Fe Fe Si Si Al As Al As Al As Al As Al As Al As Al As Al As Al As Al As Al As Al As Al As Al As Al As Al As Al As Al As Al As Al As Al As Al As Al As Al As Al As Al As Al As Al As Al As Al As Al As Al As Al As Al As Al As Al As", "substrate_atoms": 192, "positions_from_the_learned_potential_A": [[-1.74, 6.09, 6.82], [-3.93, 11.78, 7.39], [-2.65, 9.9, 7.41], [-0.47, 9.41, 8.04], [-2.67, 7.75, 8.2], [-6.1, 5.34, 8.95], [-0.42, 7.24, 8.73], [-3.99, 10.91, 9.48], [-1.79, 9.3, 9.85], [-3.92, 8.62, 10.42], [-2.6, 6.81, 10.42], [-0.49, 6.23, 11.13], [-2.69, 10.88, 11.3], [-1.71, 8.47, 11.98], [-4.8, 4.09, 11.98], [-4.0, 7.78, 12.54], [-1.8, 6.22, 12.96], [-3.9, 11.74, 13.53], [-2.6, 9.9, 13.53], [-0.5, 9.33, 14.23], [-2.7, 7.78, 14.38], [-6.1, 5.37, 15.08], [-0.4, 7.21, 15.08], [-4.0, 10.89, 15.65], [-1.8, 9.33, 16.07], [-3.9, 8.63, 16.64], [-2.6, 6.79, 16.64], [-0.5, 6.22, 17.34], [-2.7, 10.89, 17.49], [-1.7, 8.48, 18.19], [-4.8, 4.1, 18.19], [-4.0, 7.78, 18.76], [-1.8, 6.22, 19.18], [-3.9, 11.74, 19.75], [-2.6, 9.9, 19.75], [-0.5, 9.33, 20.45], [-2.7, 7.78, 20.6], [-6.1, 5.37, 21.3], [-0.4, 7.21, 21.3], [-4.0, 10.89, 21.87], [-1.8, 9.33, 22.29], [-3.9, 8.63, 22.86], [-2.6, 6.79, 22.86], [-0.5, 6.22, 23.56], [-2.7, 10.89, 23.71], [-1.7, 8.48, 24.41], [-4.8, 4.1, 24.41], [-4.0, 7.78, 24.98], [-1.8, 6.22, 25.4], [-3.9, 11.75, 25.97], [-2.61, 9.9, 25.95], [-0.5, 9.34, 26.65], [-2.7, 7.77, 26.8], [-6.12, 5.36, 27.55], [-0.41, 7.2, 27.48], [-3.96, 10.89, 28.06], [-1.81, 9.31, 28.46], [-3.91, 8.64, 28.97], [-2.64, 6.75, 29.03], [-4.94, 6.22, 29.83], [-2.72, 10.79, 29.98], [-1.73, 8.46, 30.63], [-4.84, 4.08, 30.42], [-3.83, 7.79, 30.97], [-6.14, 6.09, 6.82], [0.47, 5.55, 7.39], [1.75, 3.68, 7.41], [-4.87, 9.41, 8.04], [-7.07, 7.75, 8.2], [2.7, 5.34, 8.95], [-4.82, 7.24, 8.73], [0.41, 4.69, 9.48], [-6.19, 9.3, 9.85], [0.48, 2.4, 10.42], [-7.0, 6.81, 10.42], [-4.89, 6.23, 11.13], [1.71, 4.66, 11.3], [-6.11, 8.47, 11.98], [-4.8, 10.31, 11.98], [0.4, 1.56, 12.54], [-6.2, 6.22, 12.96], [0.5, 5.52, 13.53], [1.8, 3.68, 13.53], [-4.9, 9.33, 14.23], [-7.09, 7.78, 14.38], [2.7, 5.37, 15.08], [-4.8, 7.21, 15.08], [0.4, 4.67, 15.65], [-6.2, 9.33, 16.07], [0.5, 2.41, 16.64], [-7.0, 6.79, 16.64], [-4.9, 6.22, 17.34], [1.7, 4.67, 17.49], [-6.1, 8.48, 18.19], [-4.8, 10.32, 18.19], [0.4, 1.56, 18.76], [-6.2, 6.22, 19.18], [0.5, 5.52, 19.75], [1.8, 3.68, 19.75], [-4.9, 9.33, 20.45], [-7.09, 7.78, 20.6], [2.7, 5.37, 21.3], [-4.8, 7.21, 21.3], [0.4, 4.67, 21.87], [-6.2, 9.33, 22.29], [0.5, 2.41, 22.86], [-7.0, 6.79, 22.86], [-4.9, 6.22, 23.56], [1.7, 4.67, 23.71], [-6.1, 8.48, 24.41], [-4.8, 10.32, 24.41], [0.4, 1.56, 24.98], [-6.2, 6.22, 25.4], [0.5, 5.52, 25.96], [1.79, 3.68, 25.96], [-4.9, 9.34, 26.64], [-7.1, 7.77, 26.82], [2.74, 5.39, 27.53], [-4.83, 7.2, 27.49], [0.42, 4.71, 28.07], [-6.22, 9.33, 28.46], [0.5, 2.44, 29.06], [-7.04, 6.74, 29.16], [3.93, 6.33, 30.1], [1.72, 4.71, 29.92], [-6.07, 8.43, 30.63], [-4.92, 10.3, 30.36], [0.53, 1.95, 31.19], [2.65, 6.09, 6.82], [-3.93, 5.55, 7.39], [-2.65, 3.68, 7.41], [-0.47, 3.19, 8.04], [1.73, 7.75, 8.2], [-1.7, 5.34, 8.95], [-0.42, 1.02, 8.73], [-3.99, 4.69, 9.48], [-1.79, 3.08, 9.85], [0.48, 8.62, 10.42], [1.8, 6.81, 10.42], [3.91, 6.23, 11.13], [-2.69, 4.66, 11.3], [-1.71, 2.25, 11.98], [-0.4, 4.09, 11.98], [0.4, 7.78, 12.54], [2.6, 6.22, 12.96], [-3.9, 5.52, 13.53], [-2.6, 3.68, 13.53], [-0.5, 3.11, 14.23], [1.7, 7.78, 14.38], [-1.7, 5.37, 15.08], [-0.4, 0.99, 15.08], [-4.0, 4.67, 15.65], [-1.8, 3.11, 16.07], [0.5, 8.63, 16.64], [1.8, 6.79, 16.64], [3.9, 6.22, 17.34], [-2.7, 4.67, 17.49], [-1.7, 2.26, 18.19], [-0.4, 4.1, 18.19], [0.4, 7.78, 18.76], [2.6, 6.22, 19.18], [-3.9, 5.52, 19.75], [-2.6, 3.68, 19.75], [-0.5, 3.11, 20.45], [1.7, 7.78, 20.6], [-1.7, 5.37, 21.3], [-0.4, 0.99, 21.3], [-4.0, 4.67, 21.87], [-1.8, 3.11, 22.29], [0.5, 8.63, 22.86], [1.8, 6.79, 22.86], [3.9, 6.22, 23.56], [-2.7, 4.67, 23.71], [-1.7, 2.26, 24.41], [-0.4, 4.1, 24.41], [0.4, 7.78, 24.98], [2.6, 6.22, 25.4], [-3.91, 5.52, 25.97], [-2.6, 3.68, 25.96], [-0.5, 3.12, 26.67], [1.71, 7.78, 26.82], [-1.72, 5.35, 27.49], [-0.39, 1.01, 27.53], [-3.99, 4.68, 28.09], [-1.8, 3.11, 28.52], [0.49, 8.64, 29.02], [1.81, 6.81, 29.05], [-0.53, 6.28, 29.69], [-2.69, 4.64, 30.0], [-1.8, 2.23, 30.71], [-0.42, 4.2, 30.48], [0.37, 7.77, 31.11], [-0.37, 5.65, 48.44], [-2.7, 9.63, 49.18], [-1.86, 9.04, 46.96], [-1.78, 6.65, 46.79], [-0.72, 5.9, 44.74], [-2.85, 9.74, 44.8], [-1.84, 9.02, 42.7], [-1.78, 6.65, 42.7], [-0.74, 5.91, 40.63], [-2.88, 9.76, 40.63], [-1.84, 9.02, 38.56], [-1.78, 6.65, 38.56], [-0.78, 5.93, 36.42], [-2.83, 9.71, 36.49], [-1.77, 9.01, 34.43], [-1.74, 6.63, 34.23], [-1.77, 6.23, 31.73], [-2.8, 9.7, 32.35], [-4.76, 8.76, 48.44], [1.7, 6.52, 49.18], [2.54, 5.93, 46.96], [-6.18, 9.76, 46.79], [-5.12, 9.01, 44.74], [1.55, 6.63, 44.8], [2.55, 5.91, 42.7], [-6.18, 9.76, 42.7], [-5.14, 9.02, 40.63], [1.52, 6.65, 40.63], [2.55, 5.91, 38.56], [-6.18, 9.76, 38.56], [-5.08, 9.02, 36.59], [1.49, 6.69, 36.41], [2.54, 5.98, 34.31], [2.55, 3.61, 34.67], [-5.29, 9.14, 32.66], [2.22, 6.2, 31.77], [-2.57, 2.54, 48.44], [-4.9, 6.52, 49.18], [-4.06, 5.93, 46.96], [-3.98, 3.54, 46.79], [-2.92, 2.79, 44.74], [-5.05, 6.63, 44.8], [-4.04, 5.91, 42.7], [-3.98, 3.54, 42.7], [-2.94, 2.8, 40.63], [-5.08, 6.65, 40.63], [-4.04, 5.91, 38.56], [-3.98, 3.54, 38.56], [-2.98, 2.84, 36.48], [-5.1, 6.66, 36.49], [-4.07, 6.05, 34.39], [-3.98, 3.65, 34.39], [-2.98, 3.68, 32.19], [-5.39, 6.55, 32.24], [-6.96, 5.65, 48.44], [-0.5, 3.41, 49.18], [0.34, 2.82, 46.96], [-8.38, 6.65, 46.79], [-7.32, 5.9, 44.74], [-0.65, 3.52, 44.8], [0.36, 2.8, 42.7], [-8.38, 6.65, 42.7], [-7.34, 5.91, 40.63], [-0.68, 3.54, 40.63], [0.36, 2.8, 38.56], [-8.38, 6.65, 38.56], [-7.34, 5.86, 36.52], [-0.72, 3.54, 36.55], [0.41, 2.58, 34.68], [-8.31, 6.45, 34.38], [-7.8, 5.86, 31.99], [-0.63, 3.4, 32.71]], "relaxed_positions_A": [[-1.74, 6.09, 6.82], [-3.93, 11.78, 7.39], [-2.65, 9.9, 7.41], [-0.47, 9.41, 8.04], [-2.67, 7.75, 8.2], [-6.1, 5.34, 8.95], [-0.42, 7.24, 8.73], [-3.99, 10.91, 9.48], [-1.79, 9.3, 9.85], [-3.92, 8.62, 10.42], [-2.6, 6.81, 10.42], [-0.49, 6.23, 11.13], [-2.69, 10.88, 11.3], [-1.71, 8.47, 11.98], [-4.8, 4.09, 11.98], [-4.0, 7.78, 12.54], [-1.8, 6.22, 12.96], [-3.9, 11.74, 13.53], [-2.6, 9.9, 13.53], [-0.5, 9.33, 14.23], [-2.7, 7.78, 14.38], [-6.1, 5.37, 15.08], [-0.4, 7.21, 15.08], [-4.0, 10.89, 15.65], [-1.8, 9.33, 16.07], [-3.9, 8.63, 16.64], [-2.6, 6.79, 16.64], [-0.5, 6.22, 17.34], [-2.7, 10.89, 17.49], [-1.7, 8.48, 18.19], [-4.8, 4.1, 18.19], [-4.0, 7.78, 18.76], [-1.8, 6.22, 19.18], [-3.9, 11.74, 19.75], [-2.6, 9.9, 19.75], [-0.5, 9.33, 20.45], [-2.7, 7.78, 20.6], [-6.1, 5.37, 21.3], [-0.4, 7.21, 21.3], [-4.0, 10.89, 21.87], [-1.8, 9.33, 22.29], [-3.9, 8.63, 22.86], [-2.6, 6.79, 22.86], [-0.5, 6.22, 23.56], [-2.7, 10.89, 23.71], [-1.7, 8.48, 24.41], [-4.8, 4.1, 24.41], [-4.0, 7.78, 24.98], [-1.8, 6.22, 25.4], [-3.9, 11.75, 25.96], [-2.6, 9.9, 25.96], [-0.5, 9.33, 26.66], [-2.7, 7.77, 26.81], [-6.1, 5.37, 27.52], [-0.41, 7.2, 27.5], [-3.97, 10.9, 28.04], [-1.8, 9.3, 28.48], [-3.92, 8.63, 29.0], [-2.64, 6.75, 29.08], [-4.94, 6.24, 29.84], [-2.74, 10.82, 29.87], [-1.72, 8.48, 30.73], [-4.89, 4.11, 30.44], [-3.82, 7.83, 31.04], [-6.14, 6.09, 6.82], [0.47, 5.55, 7.39], [1.75, 3.68, 7.41], [-4.87, 9.41, 8.04], [-7.07, 7.75, 8.2], [2.7, 5.34, 8.95], [-4.82, 7.24, 8.73], [0.41, 4.69, 9.48], [-6.19, 9.3, 9.85], [0.48, 2.4, 10.42], [-7.0, 6.81, 10.42], [-4.89, 6.23, 11.13], [1.71, 4.66, 11.3], [-6.11, 8.47, 11.98], [-4.8, 10.31, 11.98], [0.4, 1.56, 12.54], [-6.2, 6.22, 12.96], [0.5, 5.52, 13.53], [1.8, 3.68, 13.53], [-4.9, 9.33, 14.23], [-7.09, 7.78, 14.38], [2.7, 5.37, 15.08], [-4.8, 7.21, 15.08], [0.4, 4.67, 15.65], [-6.2, 9.33, 16.07], [0.5, 2.41, 16.64], [-7.0, 6.79, 16.64], [-4.9, 6.22, 17.34], [1.7, 4.67, 17.49], [-6.1, 8.48, 18.19], [-4.8, 10.32, 18.19], [0.4, 1.56, 18.76], [-6.2, 6.22, 19.18], [0.5, 5.52, 19.75], [1.8, 3.68, 19.75], [-4.9, 9.33, 20.45], [-7.09, 7.78, 20.6], [2.7, 5.37, 21.3], [-4.8, 7.21, 21.3], [0.4, 4.67, 21.87], [-6.2, 9.33, 22.29], [0.5, 2.41, 22.86], [-7.0, 6.79, 22.86], [-4.9, 6.22, 23.56], [1.7, 4.67, 23.71], [-6.1, 8.48, 24.41], [-4.8, 10.32, 24.41], [0.4, 1.56, 24.98], [-6.2, 6.22, 25.4], [0.5, 5.52, 25.97], [1.79, 3.68, 25.96], [-4.91, 9.34, 26.65], [-7.1, 7.77, 26.83], [2.72, 5.39, 27.54], [-4.82, 7.2, 27.5], [0.42, 4.71, 28.09], [-6.22, 9.33, 28.48], [0.51, 2.46, 29.08], [-7.05, 6.76, 29.14], [3.9, 6.31, 30.08], [1.72, 4.7, 29.96], [-6.08, 8.43, 30.68], [-4.89, 10.3, 30.38], [0.5, 1.92, 31.22], [2.65, 6.09, 6.82], [-3.93, 5.55, 7.39], [-2.65, 3.68, 7.41], [-0.47, 3.19, 8.04], [1.73, 7.75, 8.2], [-1.7, 5.34, 8.95], [-0.42, 1.02, 8.73], [-3.99, 4.69, 9.48], [-1.79, 3.08, 9.85], [0.48, 8.62, 10.42], [1.8, 6.81, 10.42], [3.91, 6.23, 11.13], [-2.69, 4.66, 11.3], [-1.71, 2.25, 11.98], [-0.4, 4.09, 11.98], [0.4, 7.78, 12.54], [2.6, 6.22, 12.96], [-3.9, 5.52, 13.53], [-2.6, 3.68, 13.53], [-0.5, 3.11, 14.23], [1.7, 7.78, 14.38], [-1.7, 5.37, 15.08], [-0.4, 0.99, 15.08], [-4.0, 4.67, 15.65], [-1.8, 3.11, 16.07], [0.5, 8.63, 16.64], [1.8, 6.79, 16.64], [3.9, 6.22, 17.34], [-2.7, 4.67, 17.49], [-1.7, 2.26, 18.19], [-0.4, 4.1, 18.19], [0.4, 7.78, 18.76], [2.6, 6.22, 19.18], [-3.9, 5.52, 19.75], [-2.6, 3.68, 19.75], [-0.5, 3.11, 20.45], [1.7, 7.78, 20.6], [-1.7, 5.37, 21.3], [-0.4, 0.99, 21.3], [-4.0, 4.67, 21.87], [-1.8, 3.11, 22.29], [0.5, 8.63, 22.86], [1.8, 6.79, 22.86], [3.9, 6.22, 23.56], [-2.7, 4.67, 23.71], [-1.7, 2.26, 24.41], [-0.4, 4.1, 24.41], [0.4, 7.78, 24.98], [2.6, 6.22, 25.4], [-3.91, 5.52, 25.97], [-2.6, 3.68, 25.97], [-0.5, 3.12, 26.69], [1.71, 7.78, 26.83], [-1.73, 5.35, 27.51], [-0.39, 1.0, 27.55], [-3.99, 4.68, 28.09], [-1.81, 3.11, 28.53], [0.46, 8.64, 29.05], [1.81, 6.81, 29.09], [-0.54, 6.28, 29.71], [-2.72, 4.63, 30.01], [-1.8, 2.25, 30.7], [-0.42, 4.2, 30.51], [0.39, 7.74, 31.18], [-0.37, 5.65, 48.56], [-2.71, 9.63, 49.31], [-1.86, 9.04, 47.08], [-1.79, 6.65, 46.91], [-0.73, 5.9, 44.86], [-2.86, 9.74, 44.92], [-1.85, 9.02, 42.83], [-1.79, 6.64, 42.83], [-0.75, 5.91, 40.75], [-2.89, 9.76, 40.75], [-1.85, 9.02, 38.68], [-1.79, 6.64, 38.68], [-0.78, 5.92, 36.54], [-2.83, 9.71, 36.62], [-1.8, 8.89, 34.59], [-1.73, 6.51, 34.33], [-1.73, 6.22, 31.77], [-2.86, 9.67, 32.57], [-4.77, 8.76, 48.56], [1.69, 6.52, 49.31], [2.53, 5.93, 47.08], [-6.19, 9.76, 46.91], [-5.13, 9.01, 44.86], [1.54, 6.63, 44.92], [2.55, 5.91, 42.83], [-6.19, 9.76, 42.83], [-5.15, 9.02, 40.75], [1.51, 6.64, 40.75], [2.55, 5.91, 38.68], [-6.19, 9.76, 38.68], [-5.1, 9.03, 36.68], [1.49, 6.68, 36.52], [2.57, 6.02, 34.39], [2.53, 3.64, 34.76], [-5.34, 9.14, 32.74], [2.14, 6.2, 31.84], [-2.57, 2.54, 48.56], [-4.9, 6.52, 49.31], [-4.06, 5.93, 47.08], [-3.99, 3.54, 46.91], [-2.93, 2.79, 44.86], [-5.06, 6.63, 44.92], [-4.05, 5.91, 42.83], [-3.99, 3.53, 42.83], [-2.95, 2.8, 40.75], [-5.09, 6.64, 40.75], [-4.05, 5.91, 38.68], [-3.99, 3.53, 38.68], [-3.0, 2.85, 36.57], [-5.1, 6.66, 36.6], [-4.1, 6.04, 34.49], [-4.01, 3.62, 34.48], [-3.03, 3.63, 32.24], [-5.42, 6.55, 32.27], [-6.97, 5.65, 48.56], [-0.51, 3.41, 49.31], [0.33, 2.82, 47.08], [-8.39, 6.65, 46.91], [-7.33, 5.9, 44.86], [-0.66, 3.52, 44.92], [0.35, 2.8, 42.83], [-8.39, 6.64, 42.83], [-7.35, 5.91, 40.75], [-0.69, 3.53, 40.75], [0.35, 2.8, 38.68], [-8.39, 6.64, 38.68], [-7.36, 5.87, 36.6], [-0.72, 3.53, 36.66], [0.39, 2.6, 34.75], [-8.28, 6.47, 34.45], [-7.8, 5.76, 32.0], [-0.67, 3.42, 32.76]], "largest_force_eV_per_A": 0.023}, "notes_on_the_results": {"warnings": ["Alone, the slab of FeSi has states deep in its gap, as a face that isn't fully reconstructed does. Its bare levels, the dipole and the work may therefore be far from a real surface's, and so may the line-up where the crystals hardly bond.", "The joined cell has next to no gap in r²SCAN, so the offsets depend on how the states there are filled.", "The joined cell has rearranged, moving an atom of Al in AlAs by 1.2 Å, and another search could end elsewhere.", "The crystals have begun to react or mix, and the values include that. These atoms have lost at least half of their shortest bonds to their own crystal, and are bonded to the other: 1 Al of AlAs (from As to Fe) and 1 As of AlAs (from Al to Si)."]}, "run_times": ["structure search with the learned potential PET-MAD and D3 (264 atoms): 749 s on 16 vCPUs (AMD EPYC).", "r²SCAN+rVV10 potentials and edges of a bulk crystal in our DFT code, 2 runs (2 to 8 atoms): 4 to 6 s each on 16 vCPUs (AMD EPYC).", "HSE06 band edges of a bulk crystal in our DFT code, 2 runs (2 to 8 atoms): 6 to 10 s each on 16 vCPUs (AMD EPYC).", "r²SCAN+rVV10 relaxation of a slab in our DFT code, 3 runs (72 to 264 atoms): 64 to 1,669 s each on 16 vCPUs (AMD EPYC).", "r²SCAN+rVV10 single point of a slab in our DFT code, 3 runs (72 to 264 atoms): 49 to 690 s each on 16 vCPUs (AMD EPYC, Intel Xeon)."]}